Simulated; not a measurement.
{"property": "local vibrational modes of a defect", "host": "4H-SiC", "formula": "SiC", "defect": "B on a site of Si paired with N on a site of C", "symbol": "B_Si–N_C", "charge": "0", "space_group_of_the_host": "P6_3mc", "series": ["Local modes of B on a site of Si paired with another defect, in 4H-SiC", "Local modes of B_Si–N_C in 4H-SiC, by charge", "Local modes of B_Si–N_C(0) across hosts"], "method": "Every value is calculated by DFT, and not measured, in the plane-wave PAW program VASP 6.6.1, and is in the meta-GGA r²SCAN unless it's under another method's name. The cell has 96 sites, on the lattice of r²SCAN in our DFT code, with one mean-value k-point, a cutoff of 500 eV and the PAW files B_GW, C_GW_new, N_GW_new and Si. Each run began with a rough one in PBEsol. The form and spin that it starts from were the lowest at this charge in HSE06, in a search of many sites, shapes and spins in our DFT code, on an earlier build, in which this charge is stable for some Fermi levels. That leaves out states whose carrier spreads into the host's bands. Such a search misses a lower form in about 4% of cases. r²SCAN relaxed that start, and moved each light atom (B#1 and N#2) by ±0.02 Å along three axes. The other force constants began as the perfect supercell's in r²SCAN, with guessed springs for new bonds. Those that a local mode needs were then calculated, by further moves along it, until at least 95% of it lay along calculated moves. That analysis is by our own code. To compare methods, the screened hybrid HSE06 and the GGAs PBEsol and RPBE were each set to relax the defect in that cell, and to move one light atom there along its stiffest axis. All keep that one lattice. Each method's own would change its values. There is no dispersion term, spin–orbit coupling, temperature or zero-point expansion of the lattice.", "lab_check": "For modes of heavier atoms, r²SCAN passed a check against 45 measured lines in semiconductors, with none in an oxide. It found no mode for one. Its harmonic values of the rest were 2.0% off on average and 9% at worst, and its changes between defects in one host were 8% off, with the right sign in 269 of the 270 that were over 3%. HSE06 was about 2% off, and PBEsol and RPBE 3 to 4% too low. Over both H and heavier atoms, 45 isotope shifts were 4.6% off. Most of the measured lines were read in abstracts, reviews and tables, and no mode in a gap of the host's bands was among them.", "known_error": "In 95 defects in oxides, nitrides and other crystals with wide gaps, a cell of about twice this size changed local modes by 0.5% on average and 2.6% at most, but for one that relaxed otherwise. A 2×2×2 k-mesh changed those of about 120 defects by 0.2% on average and 3% at most. Harder PAW files at 950 eV changed 115 defects' modes by 0.5% on average and 7% at most. Moving every atom changed three defects' by at most 0.2%. A mode near a band's edge can count as local in one cell and not in another, and one can be missed if it's weakly localised, above all in a gap, or if it lies mostly on a displaced neighbour. Under 1,000 cm⁻¹ HSE06's values, which come from its forces, are now and then rough. ", "definitions": "A local mode here lies outside the perfect crystal's phonon bands (over 1% above their top, or in a gap and 2.5% clear of them), and has at least 30% of its kinetic energy on the light atoms and their neighbours. The defect's other atoms may have modes of their own, which are given apart, and only where they were calculated and lie over 2% above the bands. The point group is that of the atoms within about 3 Å of the defect, to 0.05 Å. Modes that it makes degenerate are given as one, at their mean, since the cell's shape and its k-points can split them, and can lower the point group too. Wavenumbers are harmonic unless they're called anharmonic, and are for each element's commonest isotope. Whether a mode shows in infrared absorption or Raman scattering isn't calculated. A light atom's force constants and own wavenumbers are with every other atom held, along its three principal axes, and aren't lines of a spectrum. Its quartiles are those of the wavenumbers among which its kinetic energy along that axis is shared once all atoms move. Inside the host's bands these are rough, since they rest mostly on the perfect crystal's force constants, and are no sharp lines. A small v is a vacancy.", "structure_in_r²SCAN": {"shape": "One B lies 0.36 Å from a 4-fold site of Si, with 3 C at 1.66 Å. One N lies on a 4-fold site of C, with 3 Si at 1.80 Å. Those two atoms are 2.42 Å apart.", "point_group": "C3v", "atoms_Å": {"B#1": "0.000 0.000 0.000", "N#2": "0.001 -0.002 2.423", "C#3": "0.002 1.636 -0.258", "C#4": "-1.419 -0.821 -0.259", "C#5": "1.421 -0.821 -0.259", "Si#6": "-1.506 -0.873 2.891", "Si#7": "0.002 1.739 2.889", "Si#8": "1.510 -0.873 2.890"}, "largest_force_left_eV/Å": 0.009}, "electrons_in_r²SCAN": {"net_spin_μB": 0, "least_gap_within_one_spin_at_the_k_point_eV": 3.07, "energies_of_other_net_spins_above_it_unrelaxed_eV": {"2 μB": 3.04}}, "top_of_the_host's_phonon_bands_in_r²SCAN": "956 cm⁻¹, from the force constants of a perfect cell of 160 sites. Those lack the long-range field of the longest longitudinal optical waves, which may lie higher, or in a gap. Without that field a gap among the optical bands can also close, and a mode in it then isn't listed.", "local_modes": "In r²SCAN none was found about B#1 and N#2, whose motion is shared among the host's own modes, or only weakly localised.", "light_atoms_in_r²SCAN": [{"atom": "B#1", "neighbours_Å": {"C#3": 1.657, "C#4": 1.659, "C#5": 1.662}, "principal_axes": [{"axis": "-0.28 -0.96 0.00", "force_constant_eV/Å²": 21.9, "own_wavenumber_cm⁻¹": 735, "quartiles_cm⁻¹": [530, 740, 880]}, {"axis": "-0.96 0.28 0.00", "force_constant_eV/Å²": 21.5, "own_wavenumber_cm⁻¹": 729, "quartiles_cm⁻¹": [530, 730, 880]}, {"axis": "0.00 0.00 1.00", "force_constant_eV/Å²": 10.6, "own_wavenumber_cm⁻¹": 512, "quartiles_cm⁻¹": [360, 460, 580]}]}, {"atom": "N#2", "neighbours_Å": {"Si#7": 1.802, "Si#6": 1.802, "Si#8": 1.805}, "principal_axes": [{"axis": "-0.40 -0.92 0.00", "force_constant_eV/Å²": 26.1, "own_wavenumber_cm⁻¹": 713, "quartiles_cm⁻¹": [720, 740, 790]}, {"axis": "-0.92 0.40 0.00", "force_constant_eV/Å²": 25.8, "own_wavenumber_cm⁻¹": 707, "quartiles_cm⁻¹": [720, 730, 790]}, {"axis": "0.00 0.00 1.00", "force_constant_eV/Å²": 10.9, "own_wavenumber_cm⁻¹": 460, "quartiles_cm⁻¹": [300, 440, 540]}]}], "own_wavenumber_of_B#1_along_its_stiffest_axis": {"by_method_cm⁻¹": {"r²SCAN": 735, "HSE06": 754, "PBEsol": 736, "RPBE": 739}, "methods'_range_as_%_of_their_mean": 2.5}, "bonds_by_method_Å": {"mean from B#1 to C#3, C#4 and C#5": {"r²SCAN": 1.659, "HSE06": 1.657, "PBEsol": 1.66, "RPBE": 1.661}, "mean from N#2 to Si#7, Si#6 and Si#8": {"r²SCAN": 1.803, "HSE06": 1.802, "PBEsol": 1.818, "RPBE": 1.819}}, "host_crystal": {"primitive_cell_Å": ["3.0779 0.0000 0.0000", "-1.5390 2.6655 0.0000", "0.0000 0.0000 10.0772"], "supercell_matrices": {"96 sites": [[4, 2, 0], [-2, 2, 0], [1, 2, 1]]}}, "run_times": ["r²SCAN relaxation, force constants and local modes, in VASP, in the small cell (96 atoms): 3,373 s on 16 vCPUs (AMD EPYC).", "HSE06 relaxation and displacements, in VASP, in the small cell (96 atoms): 631 s on 32 vCPUs (AMD EPYC).", "PBEsol relaxation and displacements, in VASP, in the small cell (96 atoms): 187 s on 16 vCPUs (AMD EPYC).", "RPBE relaxation and displacements, in VASP, in the small cell (96 atoms): 278 s on 16 vCPUs (AMD EPYC).", "r²SCAN single point at another spin, in VASP, in the small cell (96 atoms): 135 s on 16 vCPUs (AMD EPYC)."]}